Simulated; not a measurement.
{"series": "Tensile strength of grain boundaries of Cu (fcc) with Ta", "what_changes": "the boundary, and with it the coverage", "about": "These values are gathered from the members' own records, and the series may have further members that aren't given here. A pair of members is compared in the methods that have both. The methods disagree on it if two put it in opposite orders, each by more than any stated margin, and it's otherwise too close to tell if one is within that margin. Signs are counted likewise. A percentage is null where the mean size is within the margin. Agreement between methods doesn't show that they're right.", "quantities": [{"quantity": "the ideal tensile strength, in GPa", "methods_and_checks": ["Plane-wave PAW DFT in VASP 6.6.1 (our patched build, which its runs name), at 0 K, without vibrations or spin–orbit coupling. A periodic bicrystal is stretched along its boundaries' normal, with its width held at the bulk's and no shear strain, and its atoms are relaxed at each step. The strength is the highest normal stress on that path. r²SCAN, PBEsol and RPBE each have a path of their own, on their own lattice and with their own random shaking. The cell is too small for a crack or a dislocation to start locally, so this is an ideal strength, far above a real one. In our tests, other shaking and a finer k-mesh changed 15 strengths of six boundaries by a median 2%, but one by over 10% (Cu with Bi), and moved Cu's stresses before the peak by up to 9% of its strength, and Al's by about 5%. Merely rerunning an Ir boundary that rearranges changed its strength by up to 12%. Doubling the cell's narrow side lowered the strength of Mo's Σ5 (310) by 11%, and made the Σ3 (111) of Mo and W give way sooner too, but didn't change that of NiAl's Σ5 (310). A second code, our DFT code, with the unstretched cell's height and shear relaxed, gave seven r²SCAN strengths from 5% lower to 0.5% higher. This sort passed its lab check, of the sign of a guest's effect in metals, but with no margin. By the median of two or three boundaries, r²SCAN had the right sign for 36 of 37 pairs of guest and metal that mechanical tests find embrittled, and for 4 of 6 that they find strengthened. Three of those six changes are within 2% of zero, and it wrongly has Th weaken Ir by about 30%. Two more pairs had too few values. Most of the measurements are loose, and the strengths' sizes are unchecked."], "members": [{"member": "Σ5 (210)[001] symmetric tilt boundary, at 7.0 atoms per nm²", "r²SCAN": 22.0, "PBEsol": 23.0, "RPBE": 16.4}, {"member": "Σ5 (310)[001] symmetric tilt boundary, at 4.9 atoms per nm²", "r²SCAN": 22.3, "PBEsol": 23.4, "RPBE": 16.9}], "agreement": {"margin": 1.2, "all methods": {"on_each_member's_sign": {"agree": 2, "disagree": 0}, "on_each_pair's_order": {"agree": 0, "disagree": 0, "too_close_to_tell": 1}}, "PBEsol against r²SCAN": {"on_each_member's_sign": {"agree": 2, "disagree": 0}, "on_each_pair's_order": {"agree": 0, "disagree": 0, "too_close_to_tell": 1}, "mean_difference": 1.05, "mean_absolute_difference_as_percent_of_the_mean_size": 4.7, "mean_absolute_difference_in_changes_between_members_as_percent_of_their_mean_size": null}, "RPBE against r²SCAN": {"on_each_member's_sign": {"agree": 2, "disagree": 0}, "on_each_pair's_order": {"agree": 0, "disagree": 0, "too_close_to_tell": 1}, "mean_difference": -5.5, "mean_absolute_difference_as_percent_of_the_mean_size": 24.8, "mean_absolute_difference_in_changes_between_members_as_percent_of_their_mean_size": null}}}, {"quantity": "its change from that of the clean boundary, in per cent", "methods_and_checks": ["Plane-wave PAW DFT in VASP 6.6.1 (our patched build, which its runs name), at 0 K, without vibrations or spin–orbit coupling. A periodic bicrystal is stretched along its boundaries' normal, with its width held at the bulk's and no shear strain, and its atoms are relaxed at each step. The strength is the highest normal stress on that path. r²SCAN, PBEsol and RPBE each have a path of their own, on their own lattice and with their own random shaking. The cell is too small for a crack or a dislocation to start locally, so this is an ideal strength, far above a real one. In our tests, other shaking and a finer k-mesh changed 15 strengths of six boundaries by a median 2%, but one by over 10% (Cu with Bi), and moved Cu's stresses before the peak by up to 9% of its strength, and Al's by about 5%. Merely rerunning an Ir boundary that rearranges changed its strength by up to 12%. Doubling the cell's narrow side lowered the strength of Mo's Σ5 (310) by 11%, and made the Σ3 (111) of Mo and W give way sooner too, but didn't change that of NiAl's Σ5 (310). A second code, our DFT code, with the unstretched cell's height and shear relaxed, gave seven r²SCAN strengths from 5% lower to 0.5% higher. This sort passed its lab check, of the sign of a guest's effect in metals, but with no margin. By the median of two or three boundaries, r²SCAN had the right sign for 36 of 37 pairs of guest and metal that mechanical tests find embrittled, and for 4 of 6 that they find strengthened. Three of those six changes are within 2% of zero, and it wrongly has Th weaken Ir by about 30%. Two more pairs had too few values. Most of the measurements are loose, and the strengths' sizes are unchecked."], "members": [{"member": "Σ5 (210)[001] symmetric tilt boundary, at 7.0 atoms per nm²", "r²SCAN": 14.7, "PBEsol": 7.4, "RPBE": 11.3}, {"member": "Σ5 (310)[001] symmetric tilt boundary, at 4.9 atoms per nm²", "r²SCAN": 27.3, "PBEsol": 26.1, "RPBE": 32.3}], "agreement": {"margin": 10.0, "all methods": {"on_each_member's_sign": {"agree": 1, "disagree": 0, "too_close_to_tell": 1}, "on_each_pair's_order": {"agree": 1, "disagree": 0}}, "PBEsol against r²SCAN": {"on_each_member's_sign": {"agree": 1, "disagree": 0, "too_close_to_tell": 1}, "on_each_pair's_order": {"agree": 1, "disagree": 0}, "mean_difference": -4.25, "mean_absolute_difference_as_percent_of_the_mean_size": 20.2, "mean_absolute_difference_in_changes_between_members_as_percent_of_their_mean_size": 48.4}, "RPBE against r²SCAN": {"on_each_member's_sign": {"agree": 2, "disagree": 0}, "on_each_pair's_order": {"agree": 1, "disagree": 0}, "mean_difference": 0.8, "mean_absolute_difference_as_percent_of_the_mean_size": 20.0, "mean_absolute_difference_in_changes_between_members_as_percent_of_their_mean_size": 66.7}}}]}